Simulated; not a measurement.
{"material": "I4/mcm Pt₃Ge(101) on P2₁2₁2₁ BaGeO₃(001)", "family": "metals on semiconductors and insulators", "design": {"substrate": "BaGeO3", "film": "Pt3Ge", "fit": 1}, "method": "One abrupt interface between two stoichiometric slabs in vacuum, at 0 K, with the film strained to the substrate. Indices are on the axes of each space group's standard setting. Each crystal was relaxed beforehand in r²SCAN+rVV10 in VASP. The learned potential PET-MAD ranked its faces and endings, and with D3 chose the arrangement, and but for magnetic metals and some other magnets set the film's thinning and inner displacements and each slab's far face, which DFT holds as they are. r²SCAN+rVV10 in our DFT code (PAW, 480 eV, dipole correction) relaxed up to 6 Å on each side of the interface, and the same atoms of each slab alone, for up to three pairs of endings. The values are those of the pair with the highest work of separation less the cost of its two cuts, which is the potential's less what the bare slabs gain in DFT. Band edges are those of the unstrained bulk crystals in HSE06, plus any spin–orbit shift from r²SCAN in VASP, lined up by the atoms' potentials in each slab's middle, and followed to the interface along any field there.", "check_against_measurements": {"summary": "The barriers were compared with published measurements on 249 pairs, whatever face was measured and with a pair's two barriers related by its measured gap, and were 0.45 eV off for electrons and 0.53 for holes (root mean square), with the largest misses on wide gaps. Their differences between two substrates under one metal beat predicting none, though for electrons only narrowly without the gaps of over 5 eV, but those between two metals on one substrate didn't: they were 0.44 eV off against 0.38, though 70% of those measured at 0.2 eV or more had the right sign. The works were compared with those of 62 pairs, mostly from liquid drops on ceramics or glass and then raised by 28% (the median by which the solid metals' calculated surface energies exceed their liquids' measured surface tensions), and were 0.76 J/m² too high on average, most of all on nitrides, SiC and diamond, and their differences were worse than predicting none (1.04 against 0.54 J/m²). The dipole is unchecked. Where two metals' barriers were calculated to differ by 0.65 eV or more, the measured difference was typically a third of that, so a ranking of metals is the calculation's, and may not hold in real contacts. The 25 electron barriers that were calculated at 0.6 eV or less, with 1.5 eV or more for holes, were 0.5 eV too low on average. About a fifth of the library was added after this comparison: most of its magnets, ordered alloys and semimetals, every crystal of over 24 atoms, and those with Pr, Nd or a noble gas. Eleven electron barriers with those metals, seven of them Cr's, were then 0.77 eV off, or 0.43 without Cr on BN, which was 2.2 eV too low. Three more were stopped unfinished.", "properties": {"electron barrier": {"bar": "missed, with an error in a change of substrate of 0.63 eV, against a bar of 0.40 and 1.31 for predicting no change", "least_change_taken_as_resolved": "0.65 eV"}, "hole barrier": {"bar": "missed, with an error in a change of substrate of 0.80 eV, against a bar of 0.40 and 1.71 for predicting no change", "least_change_taken_as_resolved": "0.8 eV"}}, "failed": {"a barrier's change between two metals on one substrate": "an error of 0.44 eV, against a bar of 0.40 and 0.38 for predicting no change", "work of separation": "an error in a change of 1.04 J/m², against a bar of 0.45 and 0.54 for predicting no change"}}, "known_limit": "Against measurements of liquid metals on crystals with a gap, this method's works of separation did worse than predicting no change. They are those of ideal, clean faces, and can be many times the measured ones, above all on diamond, SiC and nitrides.", "warnings": ["Nothing tests how far the two crystals would react in time, or whether this interface could be grown. Other faces, endings or oxygen contents can give very different values."], "caution": "Some of these results are doubtful; see the notes after them.", "substrate": {"formula": "BaGeO3", "space_group": "P2_12_12_1", "lattice_lengths_A": [4.594, 5.7, 12.793], "face": "(001)", "cells_in_the_ending": 1, "outer_planes_before_relaxing": "O, Ba at 0.5 Å, GeO at 1.2 Å, O at 1.6 Å", "on_the_relaxed_bare_face": "each element's outermost atom lies at a depth of 0.0 Å for O, 0.4 Å for Ba and 1.1 Å for Ge", "hse06_gap_eV": 5.51, "r2scan_rvv10_gap_without_spin_orbit_coupling_eV": 4.32, "spin_orbit_coupling_included": true, "bare_ionisation_energy_eV": 6.62, "bare_electron_affinity_eV": 1.11}, "film": {"formula": "Pt3Ge", "space_group": "I4/mcm", "lattice_lengths_A": [5.519, 5.519, 7.98], "face": "(101)", "cells_in_the_ending": 1, "outer_planes_before_relaxing": "Pt₂Ge, Pt at 0.5 Å, Pt₂Ge at 2.4 Å, Pt at 2.8 Å", "on_the_relaxed_bare_face": "each element's outermost atom lies at a depth of 0.0 Å for Ge and 0.0 Å for Pt", "note": "The lattice lengths are the unstrained crystal's, and the bare levels the strained film's.", "bare_work_function_eV": 5.4}, "fit": "2 cells of Pt₃Ge(101) on 2 of BaGeO₃(001), with [11-1] along [010], in 52.4 Å² and 108 atoms; the film is strained by +2.2% and −4.3% in the plane and +2.3% along its normal", "values": {"electron_barrier_eV": 2.0, "hole_barrier_eV": 3.51, "work_of_separation_J_per_m2": 1.16, "shortest_distance_across_A": 1.91, "interface_dipole_eV": 2.29}, "standard_errors": {}, "definitions": {"electron_barrier_eV": "The substrate's conduction edge less the Fermi level.", "hole_barrier_eV": "The Fermi level less the substrate's valence edge.", "work_of_separation_J_per_m2": "The energy to part the interface into two relaxed slabs, with the film still strained.", "shortest_distance_across_A": "The shortest distance between an atom of the substrate and one of the film.", "interface_dipole_eV": "How far joining raises the film's levels against the substrate's, from where a common vacuum level puts them."}, "search": ["the learned potential PET-MAD, with D3's dispersion, relaxed 32 placings, and has a work of separation of 1.19 J/m² for this one", "BaGeO₃ ends, before relaxing and in one cell of its face, in O, Ba at 0.5 Å, GeO at 1.2 Å, O at 1.6 Å", "Pt₃Ge ends, before relaxing and in one cell of its face, in Pt₂Ge, Pt at 0.5 Å, Pt₂Ge at 2.4 Å, Pt at 2.8 Å"], "other_endings": [], "bonding": "shortest distance across 1.91 Å (Ge–O, the film's atom first); contacts within 1.17 times their covalent radii and 0.7 Å of both atoms' shortest: Ge–O 1.9 per nm² at 1.91 Å, Pt–O 1.9 per nm² at 2.20 Å, Pt–Ba 11.5 per nm² at 3.16–3.81 Å, Ge–Ba 1.9 per nm² at 3.73 Å", "structure": {"cell_A": [[0.0, 5.7, 0.0], [-9.187, 0.0, 0.0], [0.0, 0.0, 44.8]], "symbols": "O Ba O Ge O O Ge O Ba O O Ba O Ge O O Ge O Ba O O Ba O Ge O O Ge O Ba O O Ba O Ge O O Ge O Ba O O Ba O Ge O O Ge O Ba O O Ba O Ge O O Ge O Ba O Pt Pt Ge Pt Pt Pt Ge Pt Pt Pt Ge Pt Pt Pt Ge Pt Pt Pt Ge Pt Pt Pt Ge Pt Pt Pt Ge Pt Pt Pt Ge Pt Pt Pt Ge Pt Pt Pt Ge Pt Pt Pt Ge Pt Pt Pt Ge Pt", "substrate_atoms": 60, "positions_from_the_learned_potential_A": [[-3.52, 5.24, 6.78], [-1.29, 1.01, 7.18], [-3.52, 2.3, 7.71], [-3.81, 3.98, 7.89], [-1.01, 4.01, 8.23], [-3.31, 4.43, 9.59], [-1.53, 4.56, 9.86], [-1.24, 0.57, 9.94], [-3.6, 1.8, 10.66], [-1.19, 3.5, 11.16], [-3.42, 0.64, 13.04], [-1.04, 4.67, 13.51], [-3.4, 3.45, 14.17], [-3.11, 1.75, 14.32], [-1.32, 1.65, 14.63], [-3.62, 1.2, 15.96], [-0.81, 1.1, 16.28], [-1.1, 5.1, 16.42], [-3.34, 3.88, 17.08], [-1.13, 2.21, 17.56], [-3.48, 5.0, 19.48], [-1.27, 0.98, 19.9], [-3.51, 2.2, 20.62], [-3.8, 3.89, 20.75], [-1.02, 3.97, 21.1], [-3.32, 4.45, 22.4], [-1.54, 4.53, 22.74], [-1.21, 0.51, 22.84], [-3.55, 1.64, 23.44], [-1.21, 3.31, 23.91], [-8.11, 5.24, 6.78], [-5.88, 1.01, 7.18], [-8.11, 2.3, 7.71], [-8.4, 3.98, 7.89], [-5.61, 4.01, 8.23], [-7.91, 4.43, 9.59], [-6.13, 4.56, 9.86], [-5.83, 0.57, 9.94], [-8.19, 1.8, 10.66], [-5.78, 3.5, 11.16], [-8.02, 0.64, 13.04], [-5.63, 4.67, 13.51], [-7.99, 3.45, 14.17], [-7.7, 1.75, 14.32], [-5.92, 1.65, 14.63], [-8.21, 1.2, 15.96], [-5.4, 1.1, 16.28], [-5.69, 5.1, 16.42], [-7.93, 3.88, 17.08], [-5.72, 2.21, 17.56], [-8.12, 5.0, 19.49], [-5.87, 1.01, 19.87], [-8.12, 2.2, 20.6], [-8.44, 3.88, 20.75], [-5.59, 3.98, 21.03], [-7.9, 4.41, 22.4], [-6.13, 4.6, 22.62], [-5.83, 0.58, 22.7], [-8.18, 1.69, 23.5], [-5.72, 3.45, 23.86], [-4.56, 3.94, 38.02], [-6.6, 2.07, 37.84], [-9.18, 3.52, 38.01], [-7.14, 4.85, 37.73], [-0.08, 5.09, 35.77], [-5.19, 5.14, 35.65], [-7.33, 0.85, 35.83], [-7.23, 3.31, 35.28], [-1.6, 3.9, 33.62], [-8.25, 4.98, 33.21], [-6.08, 3.52, 33.16], [-8.71, 2.11, 33.1], [-6.25, 5.17, 31.16], [-6.74, 2.28, 31.1], [-8.91, 3.79, 31.14], [-4.18, 3.36, 30.7], [-7.72, 3.99, 29.02], [-5.17, 5.03, 28.69], [-7.62, 0.71, 28.37], [-5.7, 2.19, 28.58], [-7.7, 2.56, 26.6], [-8.38, 5.22, 26.35], [-5.74, 3.78, 25.73], [-1.17, 3.28, 26.06], [-9.16, 1.09, 38.02], [-2.01, 4.92, 37.84], [-4.59, 0.67, 38.01], [-2.55, 2.0, 37.73], [-4.67, 2.24, 35.77], [-0.6, 2.29, 35.65], [-2.74, 3.7, 35.83], [-2.63, 0.46, 35.28], [-6.2, 1.05, 33.62], [-3.65, 2.13, 33.21], [-1.48, 0.67, 33.16], [-4.12, 4.96, 33.1], [-1.65, 2.32, 31.16], [-2.1, 5.13, 31.08], [-4.31, 0.9, 31.13], [-8.77, 0.55, 30.58], [-3.11, 1.12, 29.02], [-0.61, 2.18, 28.51], [-3.08, 3.59, 28.49], [-1.11, 4.97, 28.46], [-3.3, 5.26, 26.54], [-3.86, 2.37, 26.52], [-1.24, 0.86, 26.39], [-5.83, 0.46, 26.24]], "relaxed_positions_A": [[-3.52, 5.24, 6.78], [-1.29, 1.01, 7.18], [-3.52, 2.3, 7.71], [-3.81, 3.98, 7.89], [-1.01, 4.01, 8.23], [-3.31, 4.43, 9.59], [-1.53, 4.56, 9.86], [-1.24, 0.57, 9.94], [-3.6, 1.8, 10.66], [-1.19, 3.5, 11.16], [-3.42, 0.64, 13.04], [-1.04, 4.67, 13.51], [-3.4, 3.45, 14.17], [-3.11, 1.75, 14.32], [-1.32, 1.65, 14.63], [-3.62, 1.2, 15.96], [-0.81, 1.1, 16.28], [-1.1, 5.1, 16.42], [-3.34, 3.88, 17.08], [-1.13, 2.21, 17.56], [-3.5, 5.0, 19.45], [-1.29, 0.98, 19.92], [-3.52, 2.2, 20.57], [-3.82, 3.89, 20.73], [-1.04, 3.97, 21.08], [-3.33, 4.45, 22.37], [-1.55, 4.53, 22.72], [-1.23, 0.51, 22.8], [-3.58, 1.65, 23.43], [-1.24, 3.3, 23.89], [-8.11, 5.24, 6.78], [-5.88, 1.01, 7.18], [-8.11, 2.3, 7.71], [-8.4, 3.98, 7.89], [-5.61, 4.01, 8.23], [-7.91, 4.43, 9.59], [-6.13, 4.56, 9.86], [-5.83, 0.57, 9.94], [-8.19, 1.8, 10.66], [-5.78, 3.5, 11.16], [-8.02, 0.64, 13.04], [-5.63, 4.67, 13.51], [-7.99, 3.45, 14.17], [-7.7, 1.75, 14.32], [-5.92, 1.65, 14.63], [-8.21, 1.2, 15.96], [-5.4, 1.1, 16.28], [-5.69, 5.1, 16.42], [-7.93, 3.88, 17.08], [-5.72, 2.21, 17.56], [-8.13, 5.0, 19.47], [-5.89, 1.0, 19.88], [-8.14, 2.2, 20.55], [-8.45, 3.88, 20.73], [-5.61, 3.97, 21.02], [-7.91, 4.4, 22.38], [-6.14, 4.61, 22.61], [-5.86, 0.6, 22.64], [-8.2, 1.71, 23.5], [-5.74, 3.47, 23.86], [-4.59, 3.94, 38.03], [-6.63, 2.06, 37.85], [-9.21, 3.51, 38.02], [-7.17, 4.84, 37.74], [-0.1, 5.08, 35.77], [-5.22, 5.13, 35.65], [-7.36, 0.84, 35.84], [-7.26, 3.3, 35.29], [-1.63, 3.9, 33.62], [-8.28, 4.98, 33.22], [-6.11, 3.52, 33.16], [-8.74, 2.1, 33.1], [-6.28, 5.16, 31.16], [-6.76, 2.27, 31.1], [-8.93, 3.77, 31.12], [-4.2, 3.36, 30.72], [-7.69, 3.97, 29.01], [-5.15, 5.08, 28.71], [-7.56, 0.71, 28.44], [-5.64, 2.2, 28.59], [-7.65, 2.55, 26.63], [-8.35, 5.22, 26.41], [-5.71, 3.8, 25.74], [-1.14, 3.29, 26.09], [-9.19, 1.09, 38.03], [-2.04, 4.91, 37.85], [-4.62, 0.66, 38.02], [-2.58, 1.99, 37.74], [-4.7, 2.23, 35.77], [-0.63, 2.28, 35.65], [-2.77, 3.69, 35.84], [-2.66, 0.45, 35.29], [-6.23, 1.05, 33.62], [-3.68, 2.13, 33.22], [-1.51, 0.67, 33.16], [-4.15, 4.95, 33.1], [-1.68, 2.31, 31.16], [-2.13, 5.12, 31.07], [-4.31, 0.88, 31.08], [-8.8, 0.55, 30.6], [-3.05, 1.13, 28.98], [-0.57, 2.17, 28.52], [-3.09, 3.62, 28.51], [-1.08, 4.94, 28.47], [-3.28, 5.25, 26.52], [-3.83, 2.38, 26.49], [-1.22, 0.85, 26.39], [-5.83, 0.49, 26.22]], "largest_force_eV_per_A": 0.053}, "notes_on_the_results": {"warnings": ["In the joined cell, through much of the slab of Pt₃Ge, some distances between neighbours have changed by about 0.4 Å beyond any strain, so it may no longer have the structure that is named."]}, "run_times": ["structure search with the learned potential PET-MAD and D3 (108 atoms): 257 s on 16 vCPUs (AMD EPYC).", "r²SCAN+rVV10 potentials and edges of a bulk crystal in our DFT code (20 atoms): 19 s on 16 vCPUs (AMD EPYC).", "HSE06 band edges of a bulk crystal in our DFT code (20 atoms): 12 s on 60 vCPUs (AMD EPYC).", "r²SCAN+rVV10 relaxation of a slab in our DFT code, 3 runs (48 to 108 atoms): 87 to 403 s each on 16 vCPUs (Intel Xeon).", "r²SCAN+rVV10 single point of a slab in our DFT code, 3 runs (48 to 108 atoms): 103 to 477 s each on 16 vCPUs (Intel Xeon)."]}